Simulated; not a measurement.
{"property": "segregation of a dopant, solute or vacancy to a planar fault", "host": "RuAl", "host_structure": "B2", "fault": "top of the slip by [0 0 1] on (1 1 0)", "guest": "Si on a site of Al", "series": ["Guests on sites of Al at the top of the slip by [0 0 1] on (1 1 0) in B2 RuAl"], "definition": "A segregation energy is that of the cell with the guest at a site, less that with it at the reference, 9.5 Å from the fault's middle. A negative one means that the fault binds the guest. The crystal has slipped by 0.50 of the vector, where its energy is highest, so a negative one lowers the barrier to slip.", "method": "r²SCAN, with plane waves and PAW, in a fixed periodic cell of 120 sites, in which the faults lie 21 Å apart and the guest 8.4 Å from its images. The learned potential PET-MAD, which knows no charge, relaxed 15 starts, with the guest or its neighbours pushed off each site. r²SCAN relaxed every atom, from each ideal site, keeping each start's symmetry, with each atomic plane's centre held sideways. The plane waves faded out smoothly about a cutoff of 450 eV, with Gaussian smearing of 0.2 eV, and energies are taken to zero width. It was relaxed on 3×3×1 k-points, and its energy is on 9×8×3. The DFT code's search for lower electronic states ran on each final structure, on the coarser mesh, and included magnetic ones. PBEsol and RPBE repeated the main sites as single points on r²SCAN's structures, at 360 and 360 eV. The structures were scaled by 0.998 for PBEsol and 1.013 for RPBE, which brings the pure host to that functional's own volume. There is no spin–orbit coupling, and no vibration or temperature. Neighbours are listed out to 3.15 Å, or to 1.22 times the nearest one's distance if that is more.", "known_errors": "These segregation energies haven't been checked against measurements. Wider or longer cells, or denser k-meshes, moved the energies of ten substitutional solutes in nonmagnetic elemental metals by 0.005 eV (5%) on average, and at most by 0.02. Larger cells weren't tried in compounds. A search with three times the starts and no symmetry changed one of 13 cases drawn at random, none of them an interstitial, by over 0.01 eV. That was Ni in TiN, by 0.06, which can leave its site in several directions. A metal's expansion is an estimate, corrected by the finer mesh's stress and a guessed stiffness, and can differ by 0.05 Å from its relaxed structure's.", "doubts": ["Some of these results are doubtful; see the notes after them."], "segregation_energy_on_the_site_nearest_the_fault's_middle_eV": {"r2SCAN": -0.21, "PBEsol": -0.217, "RPBE": -0.238}, "agreement": "The methods agree on the sign. They span 0.028, or 13% of their mean size.", "sites": [{"height_ang": -1.22, "segregation_energy_eV": {"r2SCAN": -0.21, "PBEsol": -0.217, "RPBE": -0.238}, "r2SCAN": {"without_the_guest": {"neighbours_ang": "1 Ru at 2.441, 2 Ru at 2.470, 4 Ru at 2.602, 2 Al at 2.848, 2 Al at 2.983", "bader_charge_e": 1.98, "moment_muB": -0.01}, "neighbours_ang": "1 Ru at 2.357, 2 Ru at 2.377, 4 Ru at 2.540, 2 Al at 2.841, 2 Al at 3.016", "move_off_the_site_ang": 0.06, "bader_charge_e": 0.7, "moment_muB": -0.01, "segregation_on_the_coarser_mesh_eV": -0.186}}, {"height_ang": -3.13, "segregation_energy_eV": {"r2SCAN": 0.248, "PBEsol": 0.206, "RPBE": 0.203}, "r2SCAN": {"without_the_guest": {"neighbours_ang": "4 Ru at 2.584, 2 Ru at 2.595, 2 Ru at 2.675, 2 Al at 2.848, 2 Al at 2.983, 2 Al at 3.021", "bader_charge_e": 2.11, "moment_muB": -0.0}, "neighbours_ang": "6 Ru at 2.529, 2 Ru at 2.625, 2 Al at 2.882, 1 Al at 3.016, 1 Al at 3.021, 2 Al at 3.049", "move_off_the_site_ang": 0.01, "bader_charge_e": 0.53, "moment_muB": -0.0, "segregation_on_the_coarser_mesh_eV": 0.269}}, {"height_ang": -5.3, "segregation_energy_eV": {"r2SCAN": 0.029}, "r2SCAN": {"without_the_guest": {"neighbours_ang": "4 Ru at 2.580, 4 Ru at 2.584, 2 Al at 2.957, 2 Al at 2.983, 2 Al at 3.021", "bader_charge_e": 2.12, "moment_muB": 0.0}, "neighbours_ang": "2 Ru at 2.515, 4 Ru at 2.527, 2 Ru at 2.542, 2 Al at 2.984, 2 Al at 3.021, 2 Al at 3.059", "move_off_the_site_ang": 0.01, "bader_charge_e": 0.59, "moment_muB": 0.0, "segregation_on_the_coarser_mesh_eV": 0.039}}, {"height_ang": -7.37, "segregation_energy_eV": {"r2SCAN": 0.008}, "r2SCAN": {"without_the_guest": {"neighbours_ang": "6 Ru at 2.585, 2 Ru at 2.592, 2 Al at 2.957, 2 Al at 2.983, 2 Al at 3.002", "bader_charge_e": 2.11, "moment_muB": 0.0}, "neighbours_ang": "2 Ru at 2.517, 4 Ru at 2.527, 2 Ru at 2.538, 2 Al at 2.983, 2 Al at 3.021, 2 Al at 3.048", "move_off_the_site_ang": 0.01, "bader_charge_e": 0.58, "moment_muB": 0.0, "segregation_on_the_coarser_mesh_eV": 0.006}}, {"height_ang": -9.51, "role": "the reference", "stands_at_eV": 0.0, "r2SCAN": {"without_the_guest": {"neighbours_ang": "8 Ru at 2.582, 2 Al at 2.969, 2 Al at 2.983, 2 Al at 3.002", "bader_charge_e": 2.12, "moment_muB": -0.0}, "neighbours_ang": "2 Ru at 2.515, 2 Ru at 2.521, 4 Ru at 2.528, 2 Al at 2.996, 2 Al at 3.021, 2 Al at 3.046", "move_off_the_site_ang": 0.01, "bader_charge_e": 0.59, "moment_muB": -0.0}}], "clean_fault_r2SCAN": {"energy_mJ_per_m2": 1130, "expansion_along_the_normal_ang": 0.31, "volume_for_each_site_ang3": 13.47}, "perfect_crystal_r2SCAN": {"space_group": "Pm-3m (221)", "unstrained_cell_to_which_the_indices_refer": {"a_ang": 2.983, "b_ang": 2.983, "c_ang": 2.983, "alpha": 90.0, "beta": 90.0, "gamma": 90.0}, "bulk_modulus_at_fixed_shape_and_sites_GPa": 220}, "structures_r2SCAN": {"about": "The atoms are those nearest the guest, in Å from it, with z along the fault's normal.", "cell_ang": [[0.0, 8.438, 0.0], [-8.95, 0.0, 0.0], [-1.492, 0.0, 21.407]], "at_a_height_of_-1.22_ang": ["Si 0.000 0.000 0.000", "Ru -0.002 0.000 2.357", "Ru -1.474 0.000 -1.865", "Ru 1.474 0.000 -1.865", "Ru 1.446 2.057 0.359", "Ru 1.446 -2.057 0.359", "Ru -1.447 2.057 0.361", "Ru -1.447 -2.057 0.361", "Al -0.001 2.124 -1.887", "Al -0.001 -2.124 -1.887", "Al 3.015 0.000 0.070", "Al -3.015 0.000 0.070", "Al 1.496 2.112 2.803", "Al 1.496 -2.112 2.803", "Al -1.498 2.112 2.804", "Al -1.498 -2.112 2.804", "Ru 2.987 0.000 2.509", "Ru -2.987 0.000 2.509", "Al -0.001 0.000 -4.009", "Al 2.980 2.109 -1.851", "Al 2.980 -2.109 -1.851", "Al -2.982 2.109 -1.850", "Al -2.982 -2.109 -1.850", "Al -0.001 4.219 0.066", "Ru -1.497 2.106 -3.975", "Ru -1.497 -2.106 -3.975", "Ru 1.495 2.106 -3.976", "Ru 1.495 -2.106 -3.976"], "at_the_reference": ["Si 0.000 0.000 0.000", "Ru 1.459 0.000 -2.049", "Ru -1.459 0.000 -2.049", "Ru -1.456 0.000 2.059", "Ru 1.457 0.000 2.059", "Ru -1.457 2.065 0.027", "Ru -1.457 -2.065 0.027", "Ru 1.459 2.065 0.027", "Ru 1.459 -2.065 0.027", "Al 0.001 2.135 -2.102", "Al 0.001 -2.135 -2.102", "Al 3.021 0.000 0.005", "Al -3.021 0.000 0.005", "Al 0.000 2.138 2.170", "Al 0.000 -2.138 2.170", "Al -2.976 2.104 -2.070", "Al -2.976 -2.104 -2.070", "Al 2.978 2.104 -2.070", "Al 2.978 -2.104 -2.070", "Al 0.001 0.000 4.202", "Al 0.001 0.000 -4.204", "Al 0.000 4.219 0.007", "Al -2.977 2.103 2.139", "Al -2.977 -2.103 2.139", "Al 2.978 2.103 2.138", "Al 2.978 -2.103 2.138"]}, "notes_on_the_results": {"doubts": ["r²SCAN gave the host's atoms moments of up to 0.39 μB, though it isn't a magnet, and magnetised the fault even without a guest. It tends to overstate metals' magnetism.", "This is the straight path's top. Without a guest, a path that relaxes sideways is 9% lower in r²SCAN."]}, "run_times": ["r²SCAN relaxation of the perfect crystal, in the DFT code (2 atoms): 15 s on 8 vCPUs (AMD EPYC).", "r²SCAN single points of the perfect crystal, in the DFT code (20 atoms): 61 s on 8 vCPUs (AMD EPYC).", "r²SCAN relaxations and single points along a slip, in the DFT code (20 atoms): 681 s on 16 vCPUs (AMD EPYC).", "a search of a guest's sites and forms on the learned potential PET-MAD (120 atoms): 48 s on 16 vCPUs (AMD EPYC).", "r²SCAN runs of the wide cell without a guest, in the DFT code, 2 runs (120 atoms): 299 to 501 s each on 16 vCPUs (Intel Xeon).", "r²SCAN relaxation and single point of a guest at one site, in the DFT code, 5 runs (120 atoms): 1,774 to 4,528 s each on 32 vCPUs (AMD EPYC, AMD EPYC 9755, Intel Xeon).", "PBEsol search for the perfect crystal's volume, in the DFT code (2 atoms): 6 s on 8 vCPUs (AMD EPYC).", "PBEsol single points on r²SCAN's structures, in the DFT code, 3 runs (120 atoms): 26 s each on one H100.", "RPBE search for the perfect crystal's volume, in the DFT code (2 atoms): 9 s on 8 vCPUs (AMD EPYC).", "RPBE single points on r²SCAN's structures, in the DFT code, 3 runs (120 atoms): 28 to 30 s each on one H100."]}